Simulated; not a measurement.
{"formula": "BaV(BF4)F6", "space_group": "Pnma", "property": "effective masses", "method": {"name": "r²SCAN without spin–orbit coupling or phonons, as the bare bands' conductivity masses, averaged over each edge's carriers at 300 K", "program": "The DFT code and BoltzTraP2 26.3.1"}, "notes": ["A carrier's mass is the harmonic mean over directions.", "The distance to the next band is the least at one k-point, among the states within 0.1 eV of the edge.", "A density-of-states mass gives the effective density of states at 300 K, and can lie under the conductivity mass where a band isn't parabolic.", "Values are capped at 50 mₑ. A heavier mass is only rough, and the interpolation's noise can make it far too light.", "The remaining notes are on the crystal's structure and ground state.", "The gap of a halide in r²SCAN is typically 25 to 35% too narrow, by our tests."], "caution": "Some of these results are doubtful; see the notes after them.", "structure": {"cell": {"a": 10.5, "b": 6.451, "c": 11.909}, "sites": [["Ba", "4c", 0.2372, 0.25, 0.1057], ["V", "4c", 0.4848, 0.25, 0.7953], ["B", "4c", 0.3575, 0.25, 0.4266], ["F", "4c", 0.0839, 0.25, 0.822], ["F", "4c", 0.3241, 0.25, 0.3128], ["F", "4c", 0.3871, 0.25, 0.9193], ["F", "4c", 0.4903, 0.25, 0.4361], ["F", "8d", 0.0804, 0.0528, 0.6408], ["F", "8d", 0.1145, 0.5549, 0.2348], ["F", "8d", 0.1924, 0.5737, 0.9785]], "relaxed_in": "r²SCAN", "starting_structure": "a guess, made by putting other elements into another crystal's structure, and relaxing or resizing it with learned potentials"}, "values": {"electron_mass_mₑ": 50, "electron_masses_by_direction_mₑ": {"along b": 27, "along a": 44, "along c": "over 50"}, "electron_density_of_states_mass_mₑ": 23, "effective_density_of_conduction_states_at_300_K_per_cm3": 2.7e+21, "conduction_bottom_at": "Γ", "distance_to_the_next_conduction_band_eV": 0.0, "hole_mass_mₑ": "over 50", "hole_masses_by_direction_mₑ": {"along b": 26, "along a": "over 50", "along c": "over 50"}, "hole_density_of_states_mass_mₑ": 21, "effective_density_of_valence_states_at_300_K_per_cm3": 2.5e+21, "valence_top_at": "Γ", "distance_to_the_next_valence_band_eV": 0.0}, "ground_state": {"method": "r²SCAN", "program": "dft", "energy_above_hull_meV_per_atom": 0, "magnetic_order": "none"}, "notes_on_the_results": {"notes": ["Electrons, whose edge lies at Γ: 27.3 mₑ along b, 44.4 along a and 1100 along c, with a harmonic mean of 50.0. Their density-of-states mass, with all bands and valleys, is 22.9 mₑ. Two bands meet at the edge, to within 5 meV.", "Holes, whose edge lies at Γ: 26.3 mₑ along b, 220 along a and 230 along c, with a harmonic mean of 64. Their density-of-states mass, with all bands and valleys, is 21.3 mₑ. At the edge's own wavevector, the next band lies 0.02 eV lower. Among the states within 0.1 eV of the edge, that vertical distance falls to zero.", "The interpolation failed our checks on a uniform k-mesh of 72 points, so these masses are from one of 200, with any finer points near the band edges."], "on_the_method": {"known_error": "We have no test on bands as narrow as its electrons' and holes', whose masses depend strongly on the functional, and whose real carriers often hop as small polarons."}}, "run_times": {"this_property": ["r²SCAN single point with band energies, 8 runs (52 atoms, 12 k-points): from 17 s (bands at 20 k-points) to 1.9 min (bands at 320 k-points) on 16 vCPUs (AMD EPYC), summing to 9.0 min.", "r²SCAN single point with band energies, 2 runs (52 atoms, 12 k-points, bands at 1 k-point): 25 to 26 s each on 4 vCPUs (AMD EPYC).", "BoltzTraP2, band interpolation and Boltzmann transport, 2 runs (52 atoms, 34 bands): 5 s (20 irreducible k-points) and 5 s (90 irreducible k-points) on 4 vCPUs (AMD EPYC).", "Together these used 2.5 vCPU-hours."]}}